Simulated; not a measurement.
{"title": "Ordered monolayers of R–PO(OH)₂ (R = phenyl) on bare Pt(111)", "method": "Plane-wave PAW DFT in VASP 6.6.1, at 0 K with no vibrations. rev-vdW-DF2 relaxed the structures, and r²SCAN+rVV10, optB88-vdW and BEEF-vdW are single points on those. The three vdW-DFs use VASP's recommended PAW datasets at 500 eV, and r²SCAN+rVV10 harder ones at 600 eV. The single points have real-space projectors, a dipole correction and on a metal a finer mesh of k-points than the relaxations. Smearing is Gaussian, of 0.15 eV on a metal and otherwise 0.03, and energies are extrapolated to none. At each density, rigid molecules with extended chains were packed from random starts, the learned potential PET-MAD-S with D3 relaxed and varied the best of those, and DFT relaxed the lowest few. The free molecule is the lowest of up to four conformers, with its chain extended. A second search on the potential began from the lowest arrangements of the heads and their protons that it had found with ethyl tails. Where a layer seemed to lie too high it had a further start, which was built from a like layer with another tail or on a like face, or came from a longer search on the potential. Further searches started with a ring lying flat on the face, and at each density also with an upright molecule beside it. That one was free to leave the face.", "known_errors": "This kind of calculation missed our marks against measured monolayers, each of which was compared at its measured density, or else at the one with the lowest energy per molecule. For 33 layers the change of work function was off by 0.5 to 0.6 eV (69 to 87%, by the functional), mostly too negative, which is about as poor as guessing one value. Only 8 of those were measured from a clean face, and there rev-vdW-DF2 was off by 0.4 eV (56%). The tilts of 22 were off by 23° (109%), mostly too large. The thicknesses of 13 were off by 18%, and the densities of 18 by 19%, both mostly too small. The energies are unchecked. A second, harder search of 55 random layers found a packing over 0.1 eV lower for 3 of them, by up to 0.3 eV (16%). It moved their changes of work function, which depend strongly on the packing, by about 0.14 eV (12%) on average, and by up to 1.6 eV. Finer k-points moved 16 layers' energies by at most 0.02 eV (0.3% on average). The layer is a perfect crystal with at most three molecules in its cell, on a flat face. So small a cell can space the heads unevenly, which overstates a layer's crowding. A real layer has disordered chains, domains and pinholes, and may rebuild the face, as thiolates do on Cu, Ag and Au by binding adatoms. The search started from the stated form of the head, with acidic protons free to move, so another form may be lower. No barrier to forming the layer, or to its falling apart, was calculated. The energies leave out the entropy that a gas loses on binding, and any solvent, so they don't by themselves say which density forms. ", "face": {"name": "bare Pt(111)", "made": "The slab was cut from the bulk crystal, with 4 atomic layers. The lowest 2 are held at the bulk's places. It keeps the lattice constants of r²SCAN+rVV10, and was relaxed again in each layer's own cell."}, "molecule": {"formula": "C₆H₇O₃P", "smiles": "OP(=O)(O)c1ccccc1", "R": "phenyl"}, "equation": "R–PO(OH)₂ → RPO₃H* + ½ H₂", "notation": "* marks what is on the face, and a negative energy is downhill from the clean face and the gas. A tilt is from the face's normal, and the thickness runs from the clean face's highest atom to each molecule's highest, both other than H, and is averaged over the cell's molecules. The change of work function is that of the vacuum level over the face, against that under the slab.", "layers": [{"molecules_per_nm²": 5.0, "area_per_molecule_Å²": 20.0, "molecules_in_the_cell": 2, "k_points": "5×9", "energy_of_the_equation_per_molecule_eV": {"rev-vdW-DF2": -1.15, "r²SCAN+rVV10": -1.45, "optB88-vdW": -1.43, "BEEF-vdW": -0.4}, "energy_per_area_in_rev-vdW-DF2_eV_per_nm²": -5.7, "change_of_work_function_eV": {"rev-vdW-DF2": -2.63, "r²SCAN+rVV10": -2.59, "optB88-vdW": -2.59, "BEEF-vdW": -2.43}, "work_function_of_the_clean_slab_eV": {"rev-vdW-DF2": 5.97, "r²SCAN+rVV10": 5.83, "optB88-vdW": 5.98, "BEEF-vdW": 5.91}, "tilt_of_each_tail_degrees": [9, 8], "thickness_Å": 7.4, "each_molecule's_bonds_to_the_face_Å": ["O–Pt 2.19, O–Pt 2.22", "O–Pt 2.17, O–Pt 2.21"], "packings_relaxed_with_the_potential": 236, "DFT's_other_packings_above_it_eV_per_molecule": [0.01, 0.04, 0.37], "notes_on_the_results": {"doubts": ["One of the face's Pt has moved by 1.2 Å under the layer, and the values include that change of the face."]}}, {"molecules_per_nm²": 4.28, "area_per_molecule_Å²": 23.4, "molecules_in_the_cell": 2, "k_points": "4×9", "energy_of_the_equation_per_molecule_eV": {"rev-vdW-DF2": -1.13, "r²SCAN+rVV10": -1.36, "optB88-vdW": -1.35, "BEEF-vdW": -0.52}, "energy_per_area_in_rev-vdW-DF2_eV_per_nm²": -4.8, "change_of_work_function_eV": {"rev-vdW-DF2": -2.19, "r²SCAN+rVV10": -2.17, "optB88-vdW": -2.14, "BEEF-vdW": -2.0}, "work_function_of_the_clean_slab_eV": {"rev-vdW-DF2": 5.99, "r²SCAN+rVV10": 5.84, "optB88-vdW": 5.99, "BEEF-vdW": 5.92}, "tilt_of_each_tail_degrees": [17, 25], "thickness_Å": 7.1, "each_molecule's_bonds_to_the_face_Å": ["O–Pt 2.13, O–Pt 2.25", "O–Pt 2.14, O–Pt 2.16"], "packings_relaxed_with_the_potential": 236, "DFT's_other_packings_above_it_eV_per_molecule": [0.04, 0.1, 0.2]}, {"molecules_per_nm²": 3.75, "area_per_molecule_Å²": 26.7, "molecules_in_the_cell": 2, "k_points": "6×6", "energy_of_the_equation_per_molecule_eV": {"rev-vdW-DF2": -1.36, "r²SCAN+rVV10": -1.59, "optB88-vdW": -1.39, "BEEF-vdW": -0.43}, "energy_per_area_in_rev-vdW-DF2_eV_per_nm²": -5.1, "change_of_work_function_eV": {"rev-vdW-DF2": 0.64, "r²SCAN+rVV10": 0.78, "optB88-vdW": 0.7, "BEEF-vdW": 0.83}, "work_function_of_the_clean_slab_eV": {"rev-vdW-DF2": 6.0, "r²SCAN+rVV10": 5.85, "optB88-vdW": 6.0, "BEEF-vdW": 5.93}, "tilt_of_each_tail_degrees": [90, 77], "thickness_Å": 5.3, "each_molecule's_bonds_to_the_face_Å": ["O–Pt 2.10, O–Pt 2.13, C–Pt 2.15, C–Pt 2.19, C–Pt 2.20, C–Pt 2.21, C–Pt 2.25, C–Pt 2.27", "none"], "packings_relaxed_with_the_potential": 198, "DFT's_other_packings_above_it_eV_per_molecule": [0.19], "doubts": ["Some of these results are doubtful; see the notes after them."], "notes_on_the_results": {"doubts": ["Not every molecule has a bond to the face, going by distances.", "A ring has leant over, and binds the metal through its own carbons, so its values are unlike an upright layer's, which in BEEF-vdW is often the lower.", "A proton has passed between the cell's heads, which hold 0 and 2 acidic H, so the equation gives only their average form."]}}], "between_the_densities": {"molecules_per_nm²_with_the_lowest_energy_per_molecule": {"rev-vdW-DF2": 3.75, "r²SCAN+rVV10": 3.75, "optB88-vdW": 5.0, "BEEF-vdW": 4.28}, "one_density_is_within_0.05_eV_of_the_lowest_in_every_method": false, "energy_of_each_added_molecule_eV": {"from 3.75 to 4.28 per nm²": {"rev-vdW-DF2": 0.5, "r²SCAN+rVV10": 0.2, "optB88-vdW": -1.1, "BEEF-vdW": -1.1}, "from 4.28 to 5.00 per nm²": {"rev-vdW-DF2": -1.3, "r²SCAN+rVV10": -2.0, "optB88-vdW": -1.9, "BEEF-vdW": 0.3}}, "note": "An added molecule's energy is a small difference between two layers, which magnifies their errors several times."}, "structure_of_one_layer": {"molecules_per_nm²": 5.0, "cell_Å": [[-8.327, 0.0, 0.0], [0.0, -4.807, 0.0], [0.0, 0.0, 36.0]], "atoms_Å": ["Pt -2.78 -3.21 1.00 held", "Pt -1.39 -4.01 3.27 held", "Pt 0.39 -0.23 5.61", "Pt -5.93 -1.38 7.87", "Pt 0.00 -3.21 1.00 held", "Pt -6.94 -4.01 3.27 held", "Pt -5.15 -0.22 5.56", "Pt -3.16 -1.39 7.91", "Pt -1.39 -0.80 1.00 held", "Pt 0.00 -1.60 3.27 held", "Pt -6.55 -2.64 5.56", "Pt -4.54 -3.78 7.91", "Pt -5.55 -3.21 1.00 held", "Pt -4.16 -4.01 3.27 held", "Pt -2.38 -0.24 5.56", "Pt -0.37 -1.38 7.94", "Pt -6.94 -0.80 1.00 held", "Pt -5.55 -1.60 3.27 held", "Pt -3.77 -2.63 5.60", "Pt -1.76 -3.78 7.88", "Pt -4.16 -0.80 1.00 held", "Pt -2.78 -1.60 3.27 held", "Pt -0.99 -2.62 5.57", "Pt 1.00 -3.79 7.94", "O 1.06 -3.66 10.15", "P 0.80 -2.26 10.72", "O -0.41 -1.52 10.13", "O 2.10 -1.34 10.54", "C 0.58 -2.42 12.50", "C 1.22 -1.51 13.37", "C 1.01 -1.61 14.74", "C 0.18 -2.60 15.26", "C -0.45 -3.50 14.40", "C -0.24 -3.42 13.03", "H 1.86 -0.35 10.47", "H 1.87 -0.74 12.97", "H 1.51 -0.89 15.41", "H 0.02 -2.67 16.34", "H -1.09 -4.29 14.81", "H -0.71 -4.14 12.35", "O -3.11 -6.08 10.12", "P -3.40 -4.68 10.65", "O -4.59 -3.93 10.08", "O -2.08 -3.77 10.42", "C -3.61 -4.80 12.43", "C -4.45 -3.89 13.09", "C -4.62 -3.97 14.47", "C -3.95 -4.96 15.20", "C -3.11 -5.86 14.55", "C -2.94 -5.79 13.17", "H -2.31 -2.78 10.41", "H -4.96 -3.12 12.51", "H -5.28 -3.26 14.97", "H -4.09 -5.03 16.28", "H -2.59 -6.64 15.11", "H -2.28 -6.50 12.66"]}, "run_times": ["rev-vdW-DF2 relaxation of a molecule in VASP, with the learned potential PET-MAD-S choosing the steps, 2 runs (17 atoms): 363 to 450 s each on 32 vCPUs (AMD EPYC, Intel Xeon).", "single points of a molecule in VASP, in rev-vdW-DF2, optB88-vdW, BEEF-vdW (17 atoms): 207 s on 32 vCPUs (Intel Xeon).", "single points of a molecule in VASP, in r²SCAN+rVV10 (17 atoms): 248 s on 32 vCPUs (AMD EPYC).", "rev-vdW-DF2 relaxation of a molecule in VASP, with the learned potential PET-MAD-S choosing the steps (2 atoms): 160 s on 8 vCPUs (AMD EPYC).", "single points of a molecule in VASP, in rev-vdW-DF2, optB88-vdW, BEEF-vdW (2 atoms): 206 s on 8 vCPUs (AMD EPYC).", "single points of a molecule in VASP, in r²SCAN+rVV10 (2 atoms): 183 s on 8 vCPUs (AMD EPYC).", "search over packings with the learned potential PET-MAD-S and D3, 17 runs (48 to 64 atoms): 215 to 1,063 s each on 32 vCPUs (AMD EPYC, Intel Xeon).", "rev-vdW-DF2 relaxation in VASP, with the learned potential PET-MAD-S choosing the steps, 10 runs (56 to 64 atoms): 647 to 3,863 s each on 32 vCPUs (AMD EPYC, Intel Xeon).", "rev-vdW-DF2 relaxation in VASP, with the learned potential PET-MAD-S choosing the steps, 13 runs (16 to 32 atoms): 625 to 3,145 s each on 16 vCPUs (AMD EPYC, Intel Xeon).", "single points in VASP, in rev-vdW-DF2, optB88-vdW, BEEF-vdW, 4 runs (56 to 64 atoms): 2,060 to 6,466 s each on 32 vCPUs (AMD EPYC, Intel Xeon).", "single points in VASP, in r²SCAN+rVV10, 6 runs (24 to 64 atoms): 1,952 to 5,904 s each on 32 vCPUs (AMD EPYC, Intel Xeon).", "single points in VASP, in rev-vdW-DF2, with spin, 3 runs (56 to 64 atoms): 697 to 1,161 s each on 32 vCPUs (AMD EPYC, Intel Xeon).", "single points in VASP, in rev-vdW-DF2, optB88-vdW, BEEF-vdW, 6 runs (16 to 32 atoms): 1,754 to 5,466 s each on 16 vCPUs (AMD EPYC, Intel Xeon).", "search over packings with the learned potential PET-MAD-S and D3, 7 runs (28 to 32 atoms): 154 to 341 s each on 16 vCPUs (AMD EPYC)."]}